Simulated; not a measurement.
{"title": "Pd dissolved in Ti₂AlC", "series": ["Guests in Ti₂AlC, between the sites", "Guests in Ti₂AlC, on the Al site", "Guests in Ti₂AlC, on the C site", "Guests in Ti₂AlC, on the Ti site", "Pd in conducting carbides, between the sites", "Pd in conducting carbides, on a metal's site", "Pd in conducting carbides, on a non-metal's site"], "method": "Plane-wave PAW DFT in our DFT code, in a neutral periodic cell of the ideal crystal, of fixed size, at 0 K, with no zero-point energy or spin–orbit coupling. The learned potential PET-OMat-S 1.0 proposed starting structures, and gives none of the values. r²SCAN relaxed them with quicker settings: a 2×2×2 k-mesh, a smearing of 0.2 eV, coarser grids, larger cores for a host's late metals, and plane waves that fade out around 390 eV. r²SCAN's energies are single points at those structures, on a 6×6×5 mesh (interpolated from a coarser one) with that cutoff at 390 eV and a search for lower electronic and magnetic states, and are extrapolated from a smearing of 0.1 eV to none. PBEsol, RPBE and optB86b-vdW gave single points on the coarse mesh, with spin only where r²SCAN has moments and with those structures stretched to each one's own lattice, and take r²SCAN's correction for the mesh.", "definitions": "A solution energy is that of putting one guest atom in the crystal, and is positive where that costs energy. The guest comes from face-centred cubic Pd. A removed host atom joins its own pure element (hexagonal close-packed Ti; face-centred cubic Al; diamond), so energies for different sites aren't for one equilibrium. A relaxation volume is by how much the defect would swell the crystal at a fixed shape (which the bulk modulus also assumes), from the cell's pressure. The strain energy is roughly what that swelling would take off the solution energy, and hasn't been taken off.", "known_errors": "These solution energies haven't been checked against measurements. In tests, a final mesh 1.6 times as dense moved 9 solution energies by 0.03 eV on average (0.9% of their size, and 0.06 eV at most). Cells of twice the size moved 15 solution energies by 0.05 eV on average (1.4% of their size, and 0.19 eV at most). VASP in our DFT code's place moved 9 solution energies by 0.01 eV on average (0.3% of their size, and 0.03 eV at most).", "host": {"name": "Ti₂AlC", "structure": "layered MAX phase", "space_group": "P6_3/mmc (194)", "r²SCAN lattice constants, Å": [3.055, 3.055, 13.717], "r²SCAN bulk modulus, GPa": 147, "supercell": "128 sites, at least 12.22 Å from their images", "formation energy, eV per atom": {"r²SCAN": -0.83, "PBEsol": -0.77, "RPBE": -0.74, "optB86b-vdW": -0.77}, "r²SCAN mean Bader charges, e": {"Ti": 1.45, "Al": -0.82, "C": -2.07}}, "sites": {"on the Ti site": {"solution energy, eV": {"against pure Ti": {"r²SCAN": 2.29, "PBEsol": 2.11, "RPBE": 2.11, "optB86b-vdW": 2.12}}, "agreement": "r²SCAN, PBEsol, RPBE and optB86b-vdW put it from 2.11 to 2.29 eV, a spread of 8% of r²SCAN's value.", "in r²SCAN": {"guest's nearest atoms' distances, Å": {"C": [2.28, 2.28, 2.29], "Al": [2.71, 2.71, 2.71]}, "guest's Bader charge, e": -0.94, "guest's Bader volume, Å³": 20.8, "guest's moment, μB": 0.0, "relaxation volume, Å³": -3.0, "those distances in the perfect crystal, Å": {"C": [2.1, 2.1, 2.1]}, "guest's distance from the site, Å": 0.22, "largest move of a host atom, Å": 0.06, "strain energy of the fixed cell, eV": 0.0, "atoms around the guest (x y z from it, Å)": "C -1.56 -0.90 1.40; C 1.56 -0.90 1.40; C 0.00 1.81 1.40; Al -1.51 0.87 -2.07; Al 1.51 0.87 -2.07; Al 0.00 -1.75 -2.07; Ti 0.00 -1.74 2.50; Ti -1.50 0.87 2.50; Ti 1.50 0.87 2.50; Ti -1.53 -2.64 0.22; Ti 1.54 -2.64 0.22; Ti -3.05 -0.01 0.22; Ti 3.05 -0.01 0.22; Ti 1.52 2.65 0.22; Ti -1.52 2.65 0.22"}}, "on the Al site": {"solution energy, eV": {"against pure Al": {"r²SCAN": 0.56, "PBEsol": 0.51, "RPBE": 0.44, "optB86b-vdW": 0.5}}, "agreement": "r²SCAN, PBEsol, RPBE and optB86b-vdW put it from 0.44 to 0.56 eV, a spread of 21% of r²SCAN's value.", "in r²SCAN": {"guest's nearest atoms' distances, Å": {"Ti": [2.88, 2.88, 2.89, 2.89, 2.89, 2.89], "Al": [2.97, 2.97, 2.97, 2.98, 2.98, 2.98]}, "guest's Bader charge, e": -1.65, "guest's Bader volume, Å³": 25.4, "guest's moment, μB": 0.08, "relaxation volume, Å³": -1.2, "those distances in the perfect crystal, Å": {"Ti": [2.89, 2.89, 2.89, 2.89, 2.89, 2.89], "Al": [3.05, 3.05, 3.05, 3.05, 3.05, 3.05]}, "guest's distance from the site, Å": 0.0, "largest move of a host atom, Å": 0.08, "strain energy of the fixed cell, eV": 0.0, "atoms around the guest (x y z from it, Å)": "Ti 0.00 1.75 -2.29; Ti 0.00 1.75 2.29; Ti -1.51 -0.88 2.29; Ti -1.51 -0.88 -2.29; Ti 1.52 -0.88 -2.29; Ti 1.52 -0.88 2.29; Al -1.51 2.56 0.00; Al -2.97 0.02 0.00; Al 1.51 2.56 0.00; Al 2.98 0.02 0.00; Al -1.47 -2.60 0.00; Al 1.47 -2.60 0.00"}}, "on the C site": {"solution energy, eV": {"against pure C": {"r²SCAN": 6.01, "PBEsol": 5.74, "RPBE": 5.6, "optB86b-vdW": 5.7}}, "agreement": "r²SCAN, PBEsol, RPBE and optB86b-vdW put it from 5.60 to 6.01 eV, a spread of 7% of r²SCAN's value.", "in r²SCAN": {"guest's nearest atoms' distances, Å": {"Ti": [2.38, 2.49, 2.49, 2.51, 2.51], "C": [2.4, 2.4]}, "guest's moment, μB": 0.0, "relaxation volume, Å³": 11.2, "those distances in the perfect crystal, Å": {"Ti": [2.1, 2.1, 2.1, 2.1, 2.1, 2.1]}, "guest's distance from the site, Å": 1.07, "largest move of a host atom, Å": 1.41, "strain energy of the fixed cell, eV": 0.03, "atoms around the guest (x y z from it, Å)": "Ti 1.43 -0.83 1.70; C 2.30 0.42 -0.53; C 0.79 -2.20 -0.53; Ti 0.87 1.41 -1.86; Ti -0.79 -1.45 -1.87; Ti -2.40 -0.47 0.54; Ti -0.80 2.32 0.55; Ti 2.26 -1.30 -1.67; Ti -0.75 -3.05 0.55; Ti 2.27 2.17 0.55; Ti -2.28 1.31 -1.82; C 0.78 3.09 -0.63; C -2.29 -2.22 -0.63; Al -0.96 -1.35 2.86; Al 0.68 1.50 2.86"}}, "added, as an interstitial": {"solution energy, eV": {"r²SCAN": -0.26, "PBEsol": -0.18, "RPBE": -0.17, "optB86b-vdW": -0.18}, "agreement": "r²SCAN, PBEsol, RPBE and optB86b-vdW put it from -0.26 to -0.17 eV, a spread of 35% of r²SCAN's value.", "in r²SCAN": {"form": "The guest lies off the sites, 1.75 Å from the nearest.", "guest's nearest atoms' distances, Å": {"Al": [2.29, 2.29, 2.29], "Ti": [2.87, 2.87, 2.87, 2.87, 2.88, 2.88]}, "guest's Bader charge, e": -2.95, "guest's Bader volume, Å³": 28.1, "guest's moment, μB": 0.0, "relaxation volume, Å³": 13.1, "atoms around the guest (x y z from it, Å)": "Al 0.00 -2.29 0.00; Al -1.96 1.19 0.00; Al 1.97 1.18 0.00; Ti -1.53 -0.88 -2.26; Ti -1.53 -0.87 2.26; Ti 1.53 -0.88 -2.26; Ti 1.53 -0.87 2.26; Ti 0.00 1.78 -2.26; Ti 0.00 1.78 2.26; C 0.00 0.01 -3.42; C 0.00 0.01 3.42", "strain energy of the fixed cell, eV": 0.04}}}, "run_times": ["r²SCAN relaxation of the perfect supercell, in our DFT code (128 atoms): 74 s on 16 vCPUs (AMD EPYC).", "r²SCAN single points at the full cutoff, on the fine mesh with a search for lower electronic states, and on the coarse mesh, in our DFT code (128 atoms): 352 s on 32 vCPUs (AMD EPYC).", "single points in PBEsol, RPBE, optB86b-vdW, in our DFT code (128 atoms): 175 s on 8 vCPUs (AMD EPYC).", "relaxations of a reference crystal or molecule in each functional, in our DFT code, 10 runs (1 to 8 atoms): 4 to 49 s each on 8 vCPUs (AMD EPYC, Intel Xeon).", "a search for single sites' forms with the learned potential PET-OMat-S 1.0, which only proposes structures, 3 runs (128 atoms): 84 to 219 s each on 4 vCPUs (AMD EPYC).", "r²SCAN relaxations of one site, in our DFT code, 3 runs (128 atoms): 127 to 459 s each on 8 vCPUs (AMD EPYC 9755).", "r²SCAN single points at the full cutoff, on the fine mesh with a search for lower electronic states, and on the coarse mesh, in our DFT code, 6 runs (128 to 129 atoms): 31 to 80 s each on one H100.", "single points in PBEsol, RPBE, optB86b-vdW, in our DFT code, 4 runs (128 to 129 atoms): 11 to 34 s each on one H100.", "a search for forms and paths with the learned potential PET-OMat-S 1.0, which only proposes structures (129 atoms): 1,532 s on 8 vCPUs (AMD EPYC).", "a stretch of the search for the lowest path, which is many r²SCAN relaxations and elastic bands, in our DFT code (129 atoms): 273 s on one H100."]}